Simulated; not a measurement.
{"formula": "Hf2(AsO4)2(SO4)", "space_group": "Cc", "property": "Bader charges", "method": {"name": "r²SCAN, with Bader's analysis of the density", "program": "our DFT code", "known_error": "In our tests on over 100 crystals, our DFT code's and VASP's mean charges of an element differed by 0.01 e in the median, and by about 0.3 e at most, in perchlorates, where our DFT code's match a calculation with all the electrons."}, "notes": ["Sites are numbered by element in the order of the structure's list, and are given only where an element's atoms differ by 0.05 e or more.", "A Bader charge is not an oxidation state: in a salt it's usually smaller, and in an alloy it also counts how the atoms share the space.", "Our own script averages the atoms' charges, and gives any maximum of the density on a bond between two like atoms of a non-metal or metalloid to those atoms.", "The values leave out spin–orbit coupling.", "The remaining notes are on the crystal's structure and ground state.", "The gap in r²SCAN is typically 20 to 30% too narrow, by our tests."], "structure": {"cell": {"a": 15.705, "b": 9.029, "c": 9.437, "beta": 124.31}, "sites": [["Hf", "4a", 0, 0.2501, 0], ["Hf", "4a", 0.2172, 0.2498, 0.6451], ["As", "4a", 0.1126, 0.037, 0.8248], ["As", "4a", 0.4696, 0.1077, 0.8232], ["S", "4a", 0.248, 0.3883, 0.3173], ["O", "4a", 0.039, 0.0668, 0.1501], ["O", "4a", 0.0359, 0.1429, 0.8518], ["O", "4a", 0.0721, 0.3274, 0.5059], ["O", "4a", 0.1608, 0.3192, 0.1597], ["O", "4a", 0.1929, 0.1435, 0.8051], ["O", "4a", 0.1862, 0.072, 0.4962], ["O", "4a", 0.2365, 0.3737, 0.4604], ["O", "4a", 0.2557, 0.4541, 0.7874], ["O", "4a", 0.3435, 0.3135, 0.3593], ["O", "4a", 0.369, 0.2072, 0.7838], ["O", "4a", 0.4558, 0.0724, 0.3436], ["O", "4a", 0.4836, 0.1273, 0.6616]], "relaxed_in": "r²SCAN", "starting_structure": "a guess, made by putting other elements into another crystal's structure, and relaxing or resizing it with learned potentials"}, "values": {"mean_charges_e": {"Hf": 2.84, "As": 2.97, "S": 4.17, "O": -1.32}, "charges_of_unlike_sites_e": {"O1": -1.27, "O2": -1.26, "O3": -1.27, "O4": -1.42, "O5": -1.25, "O6": -1.27, "O7": -1.43, "O8": -1.42, "O9": -1.42, "O10": -1.26, "O11": -1.25, "O12": -1.27}, "mean_basin_volumes_Å3": {"Hf": 10.0, "As": 7.6, "S": 3.4, "O": 17.3}}, "ground_state": {"method": "r²SCAN", "program": "our DFT code", "energy_above_hull_meV_per_atom": 0, "magnetic_order": "none"}, "notes_on_the_results": {"notes": ["The basins leave out 11% of the cell, where the density is under 0.001 electrons per bohr³."]}, "run_times": {"this_property": ["Our DFT code, r²SCAN single point with Bader charges (34 atoms, 4×4×4 k-mesh): 40 s on 16 vCPUs (AMD EPYC)."]}}